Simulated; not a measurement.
{"material": "amorphous Si₆₄Al₃₆ oxide", "family": "silicate, aluminate and oxynitride glasses", "design": {"Al": 36, "Mg": 0, "Sr": 0, "La": 0, "Y": 0, "Sc": 0, "Ta": 0, "Ti": 0, "nitrogen": 0}, "nominal_atomic_percent": {"Si": 22.7, "Al": 12.77, "O": 64.54}, "method": "One small cell of this glass, which a learned potential quenched from the melt. r²SCAN in the DFT code relaxed the atoms without spin, in a cell whose volume the potential had set, and HSE06 was run on the result. A gap lies between a cell's highest filled and lowest empty levels at Γ, so tail and defect states count. The formation energy is from the elements' crystals and O₂ and N₂ molecules, with no correction. The quench is many orders of magnitude faster than any real melt's, and the glass has no hydrogen or pores, so a deposited film may be denser or lighter. This composition may crystallise or unmix when it is really melted.", "check_against_measurements": "None of these values has been checked against measurements.", "atoms_in_the_cell": {"Al": 10, "O": 51, "Si": 18}, "shows_crystalline_order": false, "formation_energy_ev_per_atom": -2.943, "r2scan_gap_ev": 4.526, "hse06_gap_ev": 5.655, "relaxation": {"converged": true, "steps": 5, "energy_change_ev": -0.085, "largest_force_left_ev_per_angstrom": 0.049}, "structure_from_the_learned_potential": {"cubic_cell_side_angstrom": 10.375, "positions_angstrom": {"Al": [[3.919, 3.148, 6.908], [0.1, 6.328, 1.914], [6.748, 6.156, 8.499], [4.839, 0.842, 8.893], [1.743, 4.339, 9.174], [4.849, 3.48, 3.692], [10.308, 9.418, 8.065], [6.518, 9.667, 4.036], [5.995, 7.92, 6.511], [3.23, 5.362, 1.841]], "O": [[4.2, 2.415, 5.119], [10.267, 7.822, 7.273], [5.489, 3.848, 6.954], [1.049, 0.386, 7.587], [5.574, 2.874, 2.285], [2.62, 1.401, 3.464], [9.722, 3.682, 0.015], [8.215, 2.965, 8.291], [5.603, 4.783, 4.514], [6.13, 0.491, 7.811], [7.904, 0.141, 3.478], [0.324, 9.16, 9.733], [2.246, 8.12, 4.204], [3.299, 4.501, 8.147], [1.388, 2.666, 9.025], [6.582, 6.213, 6.646], [0.917, 5.399, 6.107], [1.066, 3.479, 4.276], [4.71, 6.142, 2.123], [8.179, 5.451, 9.099], [1.864, 6.562, 2.157], [10.009, 3.013, 6.424], [2.071, 2.892, 6.556], [7.816, 4.077, 5.841], [6.926, 9.305, 5.853], [9.415, 10.312, 1.318], [3.56, 1.621, 7.877], [1.275, 9.142, 1.894], [4.261, 9.657, 9.353], [4.541, 8.018, 5.658], [6.05, 7.864, 8.336], [3.725, 7.087, 9.319], [1.067, 5.823, 8.621], [9.666, 7.647, 1.305], [1.156, 2.908, 1.74], [7.168, 3.508, 0.298], [7.887, 1.448, 6.14], [3.031, 10.172, 5.592], [8.672, 9.938, 7.798], [3.779, 8.52, 2.097], [7.06, 1.029, 1.138], [9.037, 2.296, 2.325], [5.731, 7.972, 0.509], [5.052, 1.985, 10.164], [9.856, 4.836, 2.318], [6.219, 8.185, 3.16], [5.535, 5.302, 9.377], [2.95, 4.886, 0.147], [3.221, 3.967, 2.956], [5.067, 0.24, 4.0], [2.309, 7.591, 6.748]], "Si": [[3.018, 8.497, 5.604], [8.34, 0.82, 2.108], [1.986, 2.848, 3.117], [1.006, 6.678, 7.23], [5.203, 7.681, 2.039], [0.874, 3.809, 5.826], [4.901, 8.227, 9.52], [8.441, 2.854, 6.695], [3.975, 5.477, 9.296], [3.74, 0.877, 4.573], [7.439, 0.122, 6.991], [6.151, 2.368, 0.883], [1.87, 1.705, 7.848], [6.342, 4.714, 5.919], [9.959, 3.388, 1.61], [8.286, 3.921, 9.604], [2.314, 8.171, 2.609], [10.332, 9.081, 0.888]]}}, "structure_relaxed_by_dft": {"cubic_cell_side_angstrom": 10.375, "positions_angstrom": {"Al": [[3.924, 3.139, 6.914], [0.08, 6.351, 1.901], [6.78, 6.16, 8.505], [4.838, 0.836, 8.893], [1.762, 4.335, 9.145], [4.859, 3.479, 3.689], [10.275, 9.415, 8.079], [6.519, 9.659, 4.023], [6.002, 7.926, 6.517], [3.221, 5.356, 1.823]], "O": [[4.206, 2.407, 5.118], [10.241, 7.816, 7.278], [5.504, 3.816, 6.959], [1.033, 0.387, 7.599], [5.568, 2.86, 2.285], [2.621, 1.388, 3.462], [9.721, 3.701, 0.03], [8.209, 2.942, 8.306], [5.6, 4.788, 4.521], [6.111, 0.496, 7.786], [7.904, 0.139, 3.474], [0.332, 9.143, 9.738], [2.252, 8.109, 4.201], [3.317, 4.526, 8.13], [1.389, 2.667, 9.044], [6.581, 6.207, 6.648], [0.901, 5.414, 6.101], [1.057, 3.468, 4.286], [4.704, 6.136, 2.087], [8.217, 5.443, 9.076], [1.853, 6.569, 2.137], [10.011, 3.021, 6.456], [2.068, 2.918, 6.578], [7.823, 4.085, 5.852], [6.928, 9.305, 5.84], [9.429, 10.345, 1.311], [3.542, 1.626, 7.881], [1.277, 9.149, 1.895], [4.262, 9.65, 9.355], [4.542, 8.008, 5.669], [6.074, 7.863, 8.344], [3.747, 7.081, 9.316], [1.058, 5.821, 8.618], [9.643, 7.678, 1.325], [1.134, 2.896, 1.764], [7.178, 3.511, 0.311], [7.885, 1.453, 6.137], [3.034, 10.16, 5.581], [8.639, 9.938, 7.822], [3.793, 8.519, 2.095], [7.057, 1.02, 1.13], [9.0, 2.317, 2.333], [5.748, 7.975, 0.513], [5.061, 1.998, 10.146], [9.863, 4.853, 2.322], [6.226, 8.166, 3.156], [5.567, 5.289, 9.364], [2.966, 4.884, 0.123], [3.21, 3.962, 2.952], [5.065, 0.236, 3.974], [2.298, 7.594, 6.754]], "Si": [[3.017, 8.485, 5.604], [8.332, 0.825, 2.107], [1.982, 2.833, 3.13], [0.99, 6.684, 7.232], [5.212, 7.677, 2.031], [0.861, 3.819, 5.841], [4.909, 8.23, 9.524], [8.432, 2.854, 6.707], [4.014, 5.477, 9.283], [3.747, 0.864, 4.568], [7.432, 0.13, 6.98], [6.163, 2.358, 0.876], [1.855, 1.701, 7.857], [6.339, 4.707, 5.927], [9.942, 3.393, 1.622], [8.29, 3.918, 9.603], [2.326, 8.191, 2.6], [10.336, 9.1, 0.893]]}}, "run_times": ["a learned potential's quench at 7 K/ps in LAMMPS, 4 melts to a run, 4 runs (398 to 403 atoms): 3,020 to 3,591 s each on 4 vCPUs (AMD EPYC, Intel Xeon).", "a learned potential's quench of 6 small cells in LAMMPS (79 atoms): 201 s on 4 vCPUs (Intel Xeon).", "r²SCAN relaxation, 6 runs (79 atoms): 16 to 26 s each on 16 vCPUs (AMD EPYC, Intel Xeon).", "r²SCAN single point, 6 runs (79 atoms): 4 to 8 s each on 16 vCPUs (AMD EPYC, Intel Xeon).", "HSE06 single point, 6 runs (79 atoms): 10 to 20 s each on 16 vCPUs (AMD EPYC, Intel Xeon)."]}